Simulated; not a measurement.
{"subject": "a clean grain boundary", "material": "ZrN (rock salt)", "boundary": "Σ5 (310)[001] symmetric tilt boundary", "method": "Plane-wave PAW DFT in our DFT code, at 0 K, without vibrations or spin–orbit coupling. The cell is a periodic bicrystal of 64 atoms, with two equivalent boundaries about 12 Å apart. r²SCAN relaxed its atoms (to 0.01 eV/Å, from a shaken start in place of the program's test for saddles) and its third vector, with the other two held at r²SCAN's bulk lattice. The boundary's energy is the bicrystal's excess over the perfect crystal, on the same k-points in the plane. The work of separation is the energy to part one boundary into two faces in the same repeat, so it has no plastic work and no larger reconstruction. The faces are as the cut leaves them, and may keep part of the boundary. r²SCAN relaxed the faces on a coarser mesh, and their energy is on the bicrystal's. The values in PBEsol and RPBE are single points on r²SCAN's structures, scaled evenly to each method's own bulk volume. The bicrystal's mesh has 96 k-points, a Gaussian smearing of 0.15 eV is extrapolated to none, and the smooth cutoff's middle is 510 eV in r²SCAN, 480 eV in PBEsol and 480 eV in RPBE. The search for lower electronic states was on for these energies.", "search": "Potentials only proposed the structures. 2,754 trials, many with annealing, varied the grains' slide and the boundary's number of atoms, in repeats of up to 3 coincidence cells, at the crystal's own composition. Most ran on the learned potential NEP89, and the learned potential PET-MAD ranked the best. The first two searches, which were independent, did not end on the same energy. r²SCAN relaxed 5 candidates, and this is the lowest that ended soundly, or the simplest within 0.003 J/m² plus 0.7% of it. The cut is the weakest that the potential found among 51 flat and wavy ones, with the two weakest compared in r²SCAN.", "lab_check": "Our energies of conducting compounds' boundaries have no lab check, as we found no usable measurement.", "our_tests": "These are of samples from all our crystals. Of 62 boundaries searched again, about three times as long and from other seeds, 4 fell by 3 to 5% in energy and no other by over 1%. In 30, grains 1.7 times as thick changed the energy by 1.3% on average (at most 6.5%), and the excess volume by 0.03 Å (10% of its mean). Relaxing 13 again, with no symmetry and the program's own tolerances and test for saddles, left 12 within 0.5%, while one grain of the other transformed. On six, VASP's r²SCAN was within 3% of our DFT code's in the work of separation, and in the energy within 4%, or 0.003 J/m² for a twin of 0.02.", "doubts": ["Its work of separation is an upper bound, as a larger repeat or a further search may find a weaker cut.", "Some of these results are doubtful; see the notes after them."], "geometry": {"relation": "The upper grain is the lower one turned by 180° about the boundary's normal.", "disorientation_deg": 36.9, "lower_grain's_directions": {"x": "[001]", "y": "[1-30]"}, "r²SCAN_lattice_constants_A": [4.586, 4.586, 4.586], "in_series": ["symmetric tilt about [001], at 36.9° (the tilt angle, which is 0° on (100))", "the misorientation of the (310) twin, on other planes through [001], at 0.0° (the plane's inclination to (310))"]}, "boundary_energy_J_m2": {"r²SCAN": 1.948, "PBEsol": 2.136, "RPBE": 1.743}, "work_of_separation_J_m2": {"r²SCAN": 2.18, "PBEsol": 2.12, "RPBE": 1.49}, "agreement": "The methods agree on the sign of the boundary's energy, and span 20% of r²SCAN's value. The methods agree on the sign of the work of separation, and span 32% of r²SCAN's value.", "r²SCAN_form": {"about": "A bond joins unlike atoms within 2.87 Å, so any between like atoms go uncounted. An atom is disturbed if its nearest shells, of twelve or more atoms, lie, as a root mean square, over a tenth of the shortest bond from their places in either grain. A hole's radius is the distance from its middle to the nearest nucleus. Counts are for one boundary.", "excess_volume_A3_per_A2": 0.68, "repeat_in_coincidence_cells": 1, "repeat's_area_A2": 33.3, "the_boundary's_plane_is": "a glide plane", "disturbed_atoms_per_nm2": 48.1, "net_bonds_missing_per_nm2": 12.0, "bonds_cut_in_separation_per_nm2": 24.1, "shortest_distances_A": {"bicrystal": {"N–N": 3.07, "N–Zr": 2.16, "Zr–Zr": 3.09}, "bulk": {"N–N": 3.24, "N–Zr": 2.29, "Zr–Zr": 3.24}}, "roomiest_hole's_radius_A": {"bicrystal": 2.25, "bulk": 1.99}}, "r²SCAN_sites": {"about": "The 11 most disturbed of the boundary's unlike sites, and then the bulk's.", "columns": ["element", "height_over_the_boundary_A", "in_each_repeat", "bonds", "shortest_bond_A", "mean_bond_A", "voronoi_volume_A3", "bader_charge_e", "moment_muB"], "rows": [["N", 0.69, 2, 5, 2.21, 2.28, 14.1, -1.89, 0.0], ["Zr", 0.69, 2, 5, 2.25, 2.32, 14.9, 1.7, -0.07], ["Zr", 2.33, 2, 5, 2.16, 2.26, 13.8, 1.72, 0.14], ["N", 2.31, 2, 5, 2.2, 2.26, 13.7, -1.86, 0.01], ["Zr", 1.14, 2, 6, 2.24, 2.34, 13.2, 2.12, 0.0], ["N", 1.34, 2, 6, 2.27, 2.34, 13.0, -1.98, -0.01], ["N", 2.8, 2, 6, 2.25, 2.29, 12.0, -1.98, 0.0], ["Zr", 2.75, 2, 6, 2.21, 2.29, 12.1, 2.09, 0.0], ["Zr", 3.56, 2, 6, 2.28, 2.3, 12.2, 1.99, 0.0], ["Zr", 4.4, 2, 6, 2.2, 2.28, 11.8, 2.02, 0.0], ["N", 3.54, 2, 6, 2.29, 2.36, 13.0, -1.93, 0.0], ["Zr", "bulk", null, 6, 2.29, 2.29, 12.1, 1.98, 0.0], ["N", "bulk", null, 6, 2.29, 2.29, 12.1, -1.98, 0.0]]}, "r²SCAN_other_forms": [{"repeat_in_coincidence_cells": 2, "boundary_energy_J_m2": 2.009, "excess_volume_A3_per_A2": 0.71}, {"repeat_in_coincidence_cells": 2, "boundary_energy_J_m2": 2.144, "excess_volume_A3_per_A2": 1.0}], "r²SCAN_structure": {"about": "The relaxed bicrystal, in Cartesian Å. One boundary lies at z = 12.28, and the other at about 0.", "cell": [[4.586, 0.0, 0.0], [0.0, 7.251, 0.0], [0.0, 0.0, 24.568]], "atoms": ["Zr 1.15 7.18 0.69", "N 3.44 7.19 0.69", "Zr 3.44 4.85 1.14", "N 1.15 4.95 1.34", "N 3.44 2.92 2.31", "Zr 1.15 2.90 2.33", "Zr 3.44 0.73 2.75", "N 1.15 0.69 2.80", "N 3.44 5.78 3.54", "Zr 1.15 5.80 3.56", "N 1.15 3.64 4.36", "Zr 3.44 3.63 4.40", "N 3.44 1.44 5.03", "Zr 1.15 1.41 5.04", "N 1.15 6.49 5.73", "Zr 3.44 6.55 5.79", "Zr 1.15 4.32 6.50", "N 3.44 4.39 6.55", "Zr 3.44 2.21 7.24", "N 1.15 2.19 7.25", "Zr 1.15 7.25 7.89", "N 3.44 7.24 7.93", "Zr 3.44 5.08 8.73", "N 1.15 5.10 8.74", "N 3.44 2.93 9.48", "Zr 1.15 2.90 9.53", "Zr 3.44 0.72 9.96", "N 1.15 0.70 9.97", "N 3.44 5.93 10.94", "Zr 1.15 6.03 11.14", "N 1.15 3.69 11.59", "Zr 3.44 3.70 11.59", "Zr 3.44 0.07 12.97", "N 1.15 0.06 12.98", "Zr 1.15 2.40 13.43", "N 3.44 2.30 13.63", "N 1.15 4.33 14.60", "Zr 3.44 4.35 14.61", "Zr 1.15 6.52 15.04", "N 3.44 6.56 15.08", "N 1.15 1.47 15.83", "Zr 3.44 1.46 15.84", "N 3.44 3.61 16.64", "Zr 1.15 3.62 16.68", "N 1.15 5.82 17.32", "Zr 3.44 5.84 17.32", "N 3.44 0.76 18.02", "Zr 1.15 0.70 18.07", "Zr 3.44 2.93 18.78", "N 1.15 2.86 18.83", "Zr 1.15 5.04 19.53", "N 3.44 5.06 19.54", "Zr 3.44 0.00 20.17", "N 1.15 0.01 20.21", "Zr 1.15 2.17 21.01", "N 3.44 2.16 21.02", "N 1.15 4.32 21.77", "Zr 3.44 4.35 21.81", "Zr 1.15 6.53 22.24", "N 3.44 6.55 22.25", "N 1.15 1.32 23.23", "Zr 3.44 1.22 23.43", "N 3.44 3.56 23.88", "Zr 1.15 3.55 23.88"]}, "notes_on_the_results": {"doubts": ["On average its cut runs about 3 Å to one side of the boundary's plane, so one face may keep most or all of the boundary.", "In r²SCAN the bicrystal is spin-polarised."]}, "run_times": ["search for the boundary's low forms, on the learned potential NEP89 (in LAMMPS) and the learned potential PET-MAD, 5 runs: 412 to 1,197 s each on 16 vCPUs (AMD EPYC).", "r²SCAN relaxation of the bulk, in our DFT code (2 atoms): 17 s on 16 vCPUs (AMD EPYC).", "r²SCAN relaxation of one form of the boundary, with single points of it and of the perfect crystal, in our DFT code, 4 runs (64 to 128 atoms): 118 to 302 s each on 16 vCPUs (AMD EPYC).", "r²SCAN relaxation of one form of the boundary, with single points of it and of the perfect crystal, in our DFT code (140 atoms): 250 s on 32 vCPUs (AMD EPYC).", "choice of the supercell (128 atoms): 1 s on 16 vCPUs (AMD EPYC).", "r²SCAN relaxation of the boundary's supercell, in our DFT code, 2 runs (128 atoms): 36 to 94 s each on 16 vCPUs (AMD EPYC).", "search for the weakest cut, on the learned potential PET-MAD (64 atoms): 46 s on 16 vCPUs (AMD EPYC).", "r²SCAN relaxation and single point of the cleaved cell, in our DFT code, 2 runs (64 atoms): 792 to 1,612 s each on 16 vCPUs (AMD EPYC).", "r²SCAN single points of the bicrystal and the perfect crystal, in our DFT code (64 atoms): 1,762 s on 16 vCPUs (AMD EPYC).", "PBEsol relaxation of the bulk, in our DFT code (2 atoms): 16 s on 16 vCPUs (AMD EPYC).", "PBEsol single points of the bicrystal and the perfect crystal, in our DFT code (34 atoms): 226 s on 16 vCPUs (AMD EPYC).", "PBEsol single point of the cleaved cell, in our DFT code (64 atoms): 266 s on 16 vCPUs (AMD EPYC).", "RPBE relaxation of the bulk, in our DFT code (2 atoms): 15 s on 16 vCPUs (AMD EPYC).", "RPBE single points of the bicrystal and the perfect crystal, in our DFT code (64 atoms): 253 s on 16 vCPUs (AMD EPYC).", "RPBE single point of the cleaved cell, in our DFT code (64 atoms): 245 s on 16 vCPUs (AMD EPYC).", "r²SCAN single points of the bicrystal and the perfect crystal, in our DFT code, 2 runs (128 to 140 atoms): 762 to 2,469 s each on 32 vCPUs (AMD EPYC)."]}